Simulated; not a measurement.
{"property": "segregation of a dopant, solute or vacancy to a planar fault", "host": "GaAs", "host_structure": "zinc-blende", "fault": "extrinsic stacking fault on (1 1 1)", "guest": "B on a site of Ga, neutral", "series": ["Guests on sites of Ga at the extrinsic stacking fault on (1 1 1) in zinc-blende GaAs"], "definition": "A segregation energy is that of the cell with the guest at a site, less that with it at the reference, 11.1 Å from the fault's middle. A negative one means that the fault binds the guest. The record is for this charge alone, which needn't be the stable one.", "method": "r²SCAN in VASP 6.6.1, with plane waves and PAW, in a fixed periodic cell of 168 sites, in which the faults lie 23 Å apart and the guest 13.9 Å from its images. The learned potential PET-MAD, which knows no charge, relaxed 24 starts, with the guest or its neighbours pushed off each site. r²SCAN relaxed every atom, from each ideal site, shaken and without symmetry. It took the PAW files As, Ga and B, and our own optimiser moved the atoms. Any Bader charges are critic2's, on VASP's grid, and any moments are within the PAW spheres. The plane waves had a cutoff of 400 eV, with Gaussian smearing of 0.01 eV, and energies are taken to zero width. The k-mesh was 2×2×1, shifted off Γ. Each final structure was run with and without spin, unless it had closed shells and a gap of over 0.4 eV, and the lower state kept. HSE06 and PBEsol repeated the main sites as single points on r²SCAN's structures, at 400 and 400 eV. The structures were scaled by 1.002 for PBEsol, which brings the pure host to that functional's own volume. HSE06 began from r²SCAN's spin, at the one k-point (¼, ¼, ¼) and with a coarser grid for the orbitals, and its energies add r²SCAN's change from those to its own mesh and grid. There is no spin–orbit coupling, and no vibration or temperature. Neighbours are listed out to 3.00 Å, or to 1.22 times the nearest one's distance if that is more. The clean fault's and the perfect crystal's values are from smaller cells, with their own meshes and cutoffs.", "known_errors": "No segregation energy has been checked against a measurement. Wider or longer cells moved ten guests' energies by 0.003 eV (3%) on average, and at most by 0.019. A search with about three times the starts, and harder shakes, changed one of 32 cases drawn at random by over 0.01 eV: an interstitial H, by 0.08. None of those guests had a lone pair. Any checks and tests that are quoted were made in another program, our DFT code, on like cells. On 33 cases in semiconductors, the two programs' segregation energies differed on average by 0.005 eV (2%) in r²SCAN and 0.004 (2%) in HSE06, and at most by 0.04 of 1.5 eV.", "segregation_energy_on_the_site_nearest_the_fault's_middle_eV": {"r2SCAN": 0.0, "HSE06": -0.002, "PBEsol": -0.005}, "lowest_site_near_the_fault": {"height_ang": 5.34, "segregation_energy_eV": {"r2SCAN": -0.007, "HSE06": -0.008, "PBEsol": -0.011}}, "sites": [{"height_ang": -1.23, "segregation_energy_eV": {"r2SCAN": 0.0, "HSE06": -0.002, "PBEsol": -0.005}, "r2SCAN": {"without_the_guest": {"stacking": "cubic", "neighbours_ang": "4 As at 2.456"}, "neighbours_ang": "4 As at 2.171", "move_off_the_site_ang": 0.0, "bader_charge_e": 0.2, "gap_on_a_mesh_that_misses_the_band_edges_eV": 1.69}}, {"height_ang": 2.05, "segregation_energy_eV": {"r2SCAN": 0.046, "HSE06": 0.042, "PBEsol": 0.039}, "r2SCAN": {"without_the_guest": {"stacking": "hexagonal", "neighbours_ang": "3 As at 2.458, 1 As at 2.470"}, "neighbours_ang": "3 As at 2.170, 1 As at 2.197", "move_off_the_site_ang": 0.02, "bader_charge_e": 0.2, "gap_on_a_mesh_that_misses_the_band_edges_eV": 1.71}}, {"height_ang": -4.52, "segregation_energy_eV": {"r2SCAN": 0.049}, "r2SCAN": {"without_the_guest": {"stacking": "hexagonal", "neighbours_ang": "3 As at 2.458, 1 As at 2.469"}, "neighbours_ang": "3 As at 2.171, 1 As at 2.198", "move_off_the_site_ang": 0.01, "bader_charge_e": 0.2, "gap_on_a_mesh_that_misses_the_band_edges_eV": 1.7}}, {"height_ang": 5.34, "segregation_energy_eV": {"r2SCAN": -0.007, "HSE06": -0.008, "PBEsol": -0.011}, "r2SCAN": {"without_the_guest": {"stacking": "cubic", "neighbours_ang": "4 As at 2.457"}, "neighbours_ang": "4 As at 2.171", "move_off_the_site_ang": 0.0, "bader_charge_e": 0.2, "gap_on_a_mesh_that_misses_the_band_edges_eV": 1.7}}, {"height_ang": 8.61, "segregation_energy_eV": {"r2SCAN": -0.003}, "r2SCAN": {"without_the_guest": {"stacking": "cubic", "neighbours_ang": "4 As at 2.456"}, "neighbours_ang": "4 As at 2.173", "move_off_the_site_ang": 0.0, "bader_charge_e": 0.2, "gap_on_a_mesh_that_misses_the_band_edges_eV": 1.69}}, {"height_ang": -11.07, "role": "the reference", "stands_at_eV": 0.0, "r2SCAN": {"without_the_guest": {"stacking": "cubic", "neighbours_ang": "4 As at 2.456"}, "neighbours_ang": "4 As at 2.173", "move_off_the_site_ang": 0.0, "bader_charge_e": 0.2, "gap_on_a_mesh_that_misses_the_band_edges_eV": 1.7}}], "change_in_the_fault's_energy_for_each_percent_of_those_sites_mJ_per_m2": {"about": "It's an estimate for dilute guests spread at random, with no segregation. One part sums the energies on the 4 atomic planes of Ga nearest the fault, and is uncertain by about 0.2, from the reference alone. The other is from the fault's own stress, as each per cent changes the lattice by −0.154%, taken as alike along all axes.", "r2SCAN": 0.0, "its_parts": {"from_the_sites": 1.0}}, "relaxation_volume_at_the_reference_from_the_cell's_pressure_r2SCAN_ang3": -21.2, "clean_fault_r2SCAN": {"energy_mJ_per_m2": 49.5, "expansion_along_the_normal_ang": 0.04, "volume_for_each_site_ang3": 22.85}, "perfect_crystal_r2SCAN": {"space_group": "F-43m (216)", "unstrained_cell_to_which_the_indices_refer": {"a_ang": 5.672, "b_ang": 5.672, "c_ang": 5.672, "alpha": 90.0, "beta": 90.0, "gamma": 90.0}, "bulk_modulus_at_fixed_shape_and_sites_GPa": 74, "unstrained_gap_on_its_own_denser_mesh_eV": 0.98}, "structures_r2SCAN": {"about": "The atoms are those nearest the guest, in Å from it, with z along the fault's normal.", "cell_ang": [[12.032, -6.947, 0.0], [0.0, 13.893, 0.0], [0.0, 0.0, 22.962]], "at_a_height_of_-1.23_ang": ["B 0.000 0.000 0.000", "As 0.002 0.001 2.170", "As -1.771 -1.023 -0.728", "As 1.773 -1.023 -0.728", "As 0.001 2.047 -0.729", "Ga -1.969 1.138 3.196", "Ga 0.001 -2.275 3.196", "Ga 1.971 1.138 3.196", "Ga -1.954 -3.409 0.001", "Ga 1.955 -3.409 0.001", "Ga -3.929 0.013 0.001", "Ga -1.975 3.397 0.001", "Ga 1.976 3.397 0.001", "Ga 3.930 0.013 0.001", "Ga -1.953 -1.128 -3.228", "Ga 0.001 2.259 -3.229", "Ga 1.956 -1.128 -3.228", "As 0.001 0.001 -4.159"], "at_the_reference": ["B 0.000 0.000 0.000", "As 0.001 0.001 2.171", "As 1.775 1.025 -0.722", "As 0.000 -2.050 -0.723", "As -1.776 1.026 -0.724", "Ga -1.968 -1.137 3.196", "Ga 1.955 1.129 -3.208", "Ga 1.970 -1.137 3.196", "Ga 0.000 -2.258 -3.208", "Ga 0.001 2.275 3.196", "Ga -1.954 1.129 -3.209", "Ga -3.929 -0.011 0.004", "Ga 3.930 -0.011 0.004", "Ga -1.975 -3.398 0.004", "Ga 1.975 -3.398 0.004", "Ga -1.954 3.410 0.005", "Ga 1.956 3.410 0.004"]}, "run_times": ["r²SCAN relaxation of the perfect crystal, in VASP (2 atoms): 119 s on 16 vCPUs (AMD EPYC).", "r²SCAN relaxation of a fault, with single points of it and of the perfect crystal, in VASP (14 atoms): 444 s on 32 vCPUs (AMD EPYC).", "a search of a guest's sites and forms on the learned potential PET-MAD (168 atoms): 103 s on 16 vCPUs (AMD EPYC).", "r²SCAN runs of the wide cell without a guest, in VASP, 2 runs (168 atoms): 495 to 2,397 s each on 32 vCPUs (AMD EPYC).", "r²SCAN relaxation and single point of a guest at one site, in VASP, 6 runs (168 atoms): 1,764 to 2,746 s each on 32 vCPUs (AMD EPYC).", "HSE06 single points on r²SCAN's structures, in VASP, 4 runs (168 atoms): 1,553 to 4,360 s each on 32 vCPUs (AMD EPYC, Intel Xeon).", "PBEsol search for the perfect crystal's volume, in VASP (2 atoms): 22 s on 16 vCPUs (Intel Xeon).", "PBEsol single points on r²SCAN's structures, in VASP, 4 runs (168 atoms): 240 to 253 s each on 32 vCPUs (AMD EPYC)."]}